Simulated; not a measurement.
{"series": "Adsorption of PH3 on bare HfO₂", "what_changes": "its form and face", "about": "These values are gathered from the members' own records, and the series may have further members that aren't given here. A pair of members is compared in the methods that have both. The methods disagree on it if two put it in opposite orders, each by more than any stated margin, and it's otherwise too close to tell if one is within that margin. Signs are counted likewise. A percentage is null where the mean size is within the margin. Agreement between methods doesn't show that they're right.", "quantities": [{"quantity": "adsorption energy, in eV", "methods_and_checks": ["Plane-wave PAW DFT, with one adsorbate in a periodic slab's cell. A learned potential proposed the poses, r²SCAN+rVV10 relaxed the best, and the other functionals took its lowest structure, which they relaxed again on metals and left as it was elsewhere, so another form may be lower in them. Each value is for the lowest structure found in which the adsorbate stays whole, counted from the clean slab and the free adsorbate, and is negative for binding. A member that reacted in every start, or in effect in its lowest structure, is missing. Reactions weren't searched for and no barrier was calculated, so a member with no remark on a lower product may be only metastable too. Members can also differ in their cell, as each one's coverage shows, and unlike surfaces in their slab's thickness and in how fully they're ended."], "members": [{"member": "bare monoclinic HfO₂(-111)", "note": "0.8 per nm²; P bonded to the surface's Hf at 2.83 Å; its class is unchecked against measurements", "r²SCAN+rVV10": -0.77, "rev-vdW-DF2": -0.68, "RPBE-D3": -0.65, "HSE06-D3": -0.86, "ωB97M-V": -0.76}, {"member": "bare monoclinic HfO₂(001)", "note": "0.9 per nm²; P bonded to the surface's Hf at 2.83 Å; counted from a metastable form of the clean slab; its class is unchecked against measurements", "r²SCAN+rVV10": -0.96, "rev-vdW-DF2": -0.82, "RPBE-D3": -0.73, "HSE06-D3": -1.02, "ωB97M-V": -0.93}, {"member": "bare amorphous HfO₂", "note": "0.8 per nm²; P bonded to the surface's Hf at 2.82 Å; its class is unchecked against measurements", "r²SCAN+rVV10": -1.11, "rev-vdW-DF2": -0.98, "RPBE-D3": -0.93, "HSE06-D3": -1.2, "ωB97M-V": -1.11}], "agreement": {"margin": 0.05, "all methods": {"on_each_member's_sign": {"agree": 3, "disagree": 0}, "on_each_pair's_order": {"agree": 3, "disagree": 0}}, "rev-vdW-DF2 against r²SCAN+rVV10": {"on_each_member's_sign": {"agree": 3, "disagree": 0}, "on_each_pair's_order": {"agree": 3, "disagree": 0}, "mean_difference": 0.12, "mean_absolute_difference_as_percent_of_the_mean_size": 12.7, "mean_absolute_difference_in_changes_between_members_as_percent_of_their_mean_size": 14.7}, "RPBE-D3 against r²SCAN+rVV10": {"on_each_member's_sign": {"agree": 3, "disagree": 0}, "on_each_pair's_order": {"agree": 3, "disagree": 0}, "mean_difference": 0.177, "mean_absolute_difference_as_percent_of_the_mean_size": 18.7, "mean_absolute_difference_in_changes_between_members_as_percent_of_their_mean_size": 32.4}, "HSE06-D3 against r²SCAN+rVV10": {"on_each_member's_sign": {"agree": 3, "disagree": 0}, "on_each_pair's_order": {"agree": 3, "disagree": 0}, "mean_difference": -0.08, "mean_absolute_difference_as_percent_of_the_mean_size": 8.5, "mean_absolute_difference_in_changes_between_members_as_percent_of_their_mean_size": 8.8}, "ωB97M-V against r²SCAN+rVV10": {"on_each_member's_sign": {"agree": 3, "disagree": 0}, "on_each_pair's_order": {"agree": 3, "disagree": 0}, "mean_difference": 0.0133, "mean_absolute_difference_as_percent_of_the_mean_size": 1.4, "mean_absolute_difference_in_changes_between_members_as_percent_of_their_mean_size": 8.8}}}]}